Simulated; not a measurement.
{"material": "Pnma LaInO₃(100) on P4₂/mnm SnO₂(100)", "family": "junctions of semiconductors and insulators", "design": {"substrate": "SnO2", "film": "LaInO3", "fit": 1}, "method": "One abrupt interface between two stoichiometric slabs in vacuum, at 0 K, with the film strained to the substrate. Indices are on the axes of each space group's standard setting. Each crystal was relaxed beforehand in r²SCAN+rVV10 in VASP. The learned potential PET-MAD ranked its faces and endings, and with D3 chose the arrangement, and but for magnetic metals and some other magnets set the film's thinning and inner displacements and each slab's far face, which DFT holds as they are. r²SCAN+rVV10 in our DFT code (PAW, 480 eV, dipole correction) relaxed up to 6 Å on each side of the interface, and the same atoms of each slab alone, for up to three pairs of endings. The values are those of the pair with the highest work of separation less the cost of its two cuts, which is the potential's less what the bare slabs gain in DFT. Band edges are those of the unstrained bulk crystals in HSE06, plus any spin–orbit shift from r²SCAN in VASP, lined up by the atoms' potentials in each slab's middle, and followed to the interface along any field there.", "check_against_measurements": {"summary": "The valence offsets were compared with published measurements on 103 pairs, whatever face was measured, and the conduction offsets on 40, many of them derived from measured gaps. They were 0.91 and 0.93 eV off (root mean square). Half of the valence offsets were within 0.38 eV, but 19 missed by over 1 eV, and the worst by 3.9 eV. Sorted afterwards, those with a face that is said to be made neutral by a partly filled plane, or with a warning of a field, did no better than predicting no change, and those with a gap of over 6 eV were about 1.2 eV off. The work and the dipole are unchecked. About a fifth of the library was added after this comparison: most of its magnets, ordered alloys and semimetals, every crystal of over 24 atoms, and those with Pr, Nd or a noble gas.", "properties": {"valence offset": {"bar": "missed, with a mean error in a change of 0.92 eV, against a bar of 0.35 and 1.76 for predicting no change", "least_change_taken_as_resolved": "0.95 eV"}, "conduction offset": {"bar": "missed, with a mean error in a change of 0.70 eV, against a bar of 0.35 and 1.42 for predicting no change", "least_change_taken_as_resolved": "0.95 eV"}}}, "warnings": ["Nothing tests how far the two crystals would react in time, or whether this interface could be grown. Other faces, endings or oxygen contents can give very different values."], "caution": "Some of these results are doubtful; see the notes after them.", "substrate": {"formula": "SnO2", "space_group": "P4_2/mnm", "lattice_lengths_A": [4.752, 4.752, 3.205], "face": "(100)", "cells_in_the_ending": 1, "outer_planes_before_relaxing": "O, Sn at 0.9 Å, O at 1.8 Å, O at 2.4 Å", "on_the_relaxed_bare_face": "each element's outermost atom lies at a depth of 0.0 Å for O and 1.0 Å for Sn", "hse06_gap_eV": 2.85, "r2scan_rvv10_gap_without_spin_orbit_coupling_eV": 1.75, "spin_orbit_coupling_included": true, "bare_ionisation_energy_eV": 9.28, "bare_electron_affinity_eV": 6.43}, "film": {"formula": "LaInO3", "space_group": "Pnma", "lattice_lengths_A": [5.941, 8.227, 5.723], "face": "(100)", "cells_in_the_ending": 1, "outer_planes_before_relaxing": "O₂, LaO at 0.9 Å, In₂O at 1.3 Å, La at 1.5 Å", "on_the_relaxed_bare_face": "each element's outermost atom lies at a depth of 0.0 Å for O, 0.6 Å for La and 0.9 Å for In", "note": "The lattice lengths are the unstrained crystal's, and the bare levels the strained film's.", "hse06_gap_eV": 4.35, "r2scan_rvv10_gap_without_spin_orbit_coupling_eV": 3.51, "spin_orbit_coupling_included": true, "bare_ionisation_energy_eV": 6.93, "bare_electron_affinity_eV": 2.58}, "fit": "1 cell of LaInO₃(100) on 3 of SnO₂(100), with [001] along [01-1], in 45.7 Å² and 142 atoms; the film is strained by +1.2% and −4.2% in the plane and +1.5% along its normal", "values": {"valence_offset_eV": 0.12, "conduction_offset_eV": 1.62, "work_of_separation_J_per_m2": 2.13, "shortest_distance_across_A": 2.03, "interface_dipole_eV": -2.23, "alignment": "between types I and II, as the two valence edges are nearly level"}, "standard_errors": {}, "definitions": {"valence_offset_eV": "The film's valence edge less the substrate's.", "conduction_offset_eV": "The film's conduction edge less the substrate's.", "work_of_separation_J_per_m2": "The energy to part the interface into two relaxed slabs, with the film still strained.", "shortest_distance_across_A": "The shortest distance between an atom of the substrate and one of the film.", "interface_dipole_eV": "How far joining raises the film's levels against the substrate's, from where a common vacuum level puts them."}, "search": ["the learned potential PET-MAD, with D3's dispersion, relaxed 32 placings, and has a work of separation of 2.13 J/m² for this one", "SnO₂ ends, before relaxing and in one cell of its face, in O, Sn at 0.9 Å, O at 1.8 Å, O at 2.4 Å", "LaInO₃ ends, before relaxing and in one cell of its face, in O₂, LaO at 0.9 Å, In₂O at 1.3 Å, La at 1.5 Å"], "other_endings": [], "bonding": "shortest distance across 2.03 Å (O–Sn, the film's atom first); contacts within 1.17 times their covalent radii and 0.7 Å of both atoms' shortest: O–Sn 6.6 per nm² at 2.03–2.21 Å, In–O 4.4 per nm² at 2.11–2.19 Å, La–O 4.4 per nm² at 2.25–2.77 Å", "structure": {"cell_A": [[3.205, 4.752, 0.0], [-6.41, 4.752, 0.0], [0.0, 0.0, 53.76]], "symbols": "O Sn O O Sn O O Sn O O Sn O O Sn O O Sn O O Sn O O Sn O O Sn O O Sn O O Sn O O Sn O O Sn O O Sn O O Sn O O Sn O O Sn O O Sn O O Sn O O Sn O O Sn O O Sn O O Sn O O Sn O O O La O In In O La O O O O La O In In O La O O O O La O In In O La O O O O La O In In O La O O O O La O In In O La O O O O La O In In O La O O O O La O In In O La O O", "substrate_atoms": 72, "positions_from_the_learned_potential_A": [[-3.21, 6.48, 7.17], [-1.6, 7.07, 8.2], [-3.2, 8.18, 9.06], [-1.6, 5.72, 9.72], [-3.21, 4.76, 10.61], [-4.81, 3.82, 11.51], [-3.2, 6.2, 12.06], [-1.6, 7.13, 12.98], [-3.2, 8.05, 13.9], [-1.6, 5.68, 14.43], [-3.2, 4.75, 15.35], [-4.81, 3.83, 16.28], [-3.2, 6.2, 16.81], [-1.6, 7.13, 17.73], [-3.2, 8.05, 18.65], [-1.6, 5.68, 19.18], [-3.2, 4.75, 20.11], [-4.81, 3.83, 21.02], [-3.2, 6.19, 21.58], [-1.61, 7.14, 22.48], [-3.22, 8.13, 23.31], [-1.63, 5.73, 23.99], [-3.21, 4.72, 24.84], [-4.82, 3.63, 25.5], [-0.0, 1.73, 7.17], [-4.81, 7.07, 8.2], [0.0, 3.43, 9.06], [-4.81, 5.72, 9.72], [-0.0, 0.01, 10.61], [1.6, 3.82, 11.51], [0.0, 1.45, 12.06], [1.6, 2.38, 12.98], [0.0, 3.3, 13.9], [-4.81, 5.68, 14.43], [0.0, 0.0, 15.35], [1.6, 3.83, 16.28], [-0.0, 1.45, 16.81], [1.6, 2.38, 17.73], [0.0, 3.3, 18.65], [-4.81, 5.68, 19.18], [0.0, 0.0, 20.11], [1.6, 3.82, 21.01], [0.0, 1.42, 21.61], [1.6, 2.39, 22.46], [0.01, 3.33, 23.4], [-4.77, 5.81, 24.04], [-6.39, 4.75, 24.81], [1.63, 3.87, 25.88], [-0.0, 6.48, 7.17], [-1.6, 2.32, 8.2], [-3.2, 3.43, 9.06], [1.6, 5.72, 9.72], [-0.0, 4.76, 10.61], [-1.6, 3.82, 11.51], [0.0, 6.2, 12.06], [-1.6, 2.38, 12.98], [-3.2, 3.3, 13.9], [1.6, 5.68, 14.43], [-0.0, 4.75, 15.35], [-1.6, 3.83, 16.28], [0.0, 6.2, 16.81], [-1.6, 2.38, 17.73], [-3.2, 3.3, 18.65], [1.6, 5.68, 19.18], [-0.0, 4.75, 20.11], [-1.6, 3.82, 21.02], [0.0, 6.17, 21.6], [-1.6, 2.38, 22.48], [-3.19, 3.34, 23.33], [1.6, 5.74, 24.02], [-0.01, 4.76, 24.86], [-1.62, 3.71, 25.74], [-3.61, 8.41, 46.59], [-0.64, 6.21, 46.59], [1.53, 5.59, 45.97], [-3.63, 5.15, 46.08], [-1.67, 4.66, 45.62], [-4.69, 6.9, 45.64], [0.21, 3.67, 45.55], [-1.62, 8.01, 45.46], [0.25, 1.01, 44.52], [-2.23, 2.82, 44.55], [-3.91, 7.54, 43.76], [-1.38, 5.65, 43.77], [-0.08, 3.22, 43.07], [-4.44, 3.88, 43.01], [-0.03, 6.92, 42.7], [-3.21, 9.27, 42.69], [1.21, 5.19, 42.47], [-3.21, 5.79, 42.29], [0.59, 1.49, 41.5], [-1.87, 3.32, 41.48], [-3.48, 8.07, 40.86], [-1.02, 6.24, 40.84], [1.6, 5.79, 40.0], [-3.62, 5.16, 39.95], [-1.63, 4.52, 39.66], [-4.84, 6.89, 39.66], [0.36, 3.87, 39.37], [-1.66, 8.0, 39.32], [0.21, 0.96, 38.46], [-2.25, 2.79, 38.49], [-3.85, 7.55, 37.83], [-1.39, 5.72, 37.85], [-0.06, 3.24, 36.99], [-4.45, 3.87, 36.94], [-0.03, 6.89, 36.65], [-3.23, 9.27, 36.65], [1.18, 5.16, 36.36], [-3.21, 5.79, 36.31], [0.59, 1.49, 35.47], [-1.87, 3.32, 35.45], [-3.48, 8.07, 34.83], [-1.02, 6.24, 34.81], [1.6, 5.79, 33.98], [-3.62, 5.16, 33.92], [-1.63, 4.52, 33.63], [-4.84, 6.89, 33.63], [0.36, 3.87, 33.34], [-1.66, 8.0, 33.29], [0.21, 0.96, 32.43], [-2.25, 2.79, 32.46], [-3.94, 7.57, 31.78], [-1.46, 5.8, 31.95], [0.04, 3.2, 30.74], [-4.47, 3.8, 30.94], [-0.06, 6.84, 30.71], [-3.22, 9.25, 30.65], [1.25, 5.23, 30.44], [-3.28, 5.79, 30.37], [0.83, 1.3, 29.47], [-2.44, 3.21, 29.02], [-3.46, 8.01, 28.79], [-1.31, 6.03, 29.15], [1.63, 5.64, 27.97], [-3.29, 5.58, 26.9], [-1.48, 4.56, 27.65], [-4.83, 7.05, 27.37], [0.25, 3.64, 28.36], [-1.39, 7.95, 27.68], [0.2, 1.01, 26.57], [-0.2, 5.97, 26.55]], "relaxed_positions_A": [[-3.21, 6.48, 7.17], [-1.6, 7.07, 8.2], [-3.2, 8.18, 9.06], [-1.6, 5.72, 9.72], [-3.21, 4.76, 10.61], [-4.81, 3.82, 11.51], [-3.2, 6.2, 12.06], [-1.6, 7.13, 12.98], [-3.2, 8.05, 13.9], [-1.6, 5.68, 14.43], [-3.2, 4.75, 15.35], [-4.81, 3.83, 16.28], [-3.2, 6.2, 16.81], [-1.6, 7.13, 17.73], [-3.2, 8.05, 18.65], [-1.6, 5.68, 19.18], [-3.2, 4.75, 20.11], [-4.81, 3.82, 21.01], [-3.2, 6.19, 21.57], [-1.6, 7.14, 22.48], [-3.22, 8.13, 23.3], [-1.64, 5.72, 23.98], [-3.21, 4.72, 24.85], [-4.82, 3.61, 25.48], [-0.0, 1.73, 7.17], [-4.81, 7.07, 8.2], [0.0, 3.43, 9.06], [-4.81, 5.72, 9.72], [-0.0, 0.01, 10.61], [1.6, 3.82, 11.51], [0.0, 1.45, 12.06], [1.6, 2.38, 12.98], [0.0, 3.3, 13.9], [-4.81, 5.68, 14.43], [0.0, 0.0, 15.35], [1.6, 3.83, 16.28], [0.0, 1.45, 16.81], [1.6, 2.38, 17.73], [0.0, 3.3, 18.65], [-4.81, 5.68, 19.18], [0.0, 0.0, 20.11], [1.6, 3.82, 21.0], [0.0, 1.43, 21.59], [1.6, 2.39, 22.47], [0.01, 3.34, 23.38], [-4.77, 5.8, 24.02], [-6.39, 4.74, 24.81], [1.63, 3.85, 25.86], [-0.0, 6.48, 7.17], [-1.6, 2.32, 8.2], [-3.2, 3.43, 9.06], [1.6, 5.72, 9.72], [-0.0, 4.76, 10.61], [-1.6, 3.82, 11.51], [0.0, 6.2, 12.06], [-1.6, 2.38, 12.98], [-3.2, 3.3, 13.9], [1.6, 5.68, 14.43], [0.0, 4.75, 15.35], [-1.6, 3.83, 16.28], [0.0, 6.2, 16.81], [-1.6, 2.38, 17.73], [-3.2, 3.3, 18.65], [1.6, 5.68, 19.18], [0.0, 4.75, 20.11], [-1.6, 3.81, 21.0], [-0.0, 6.17, 21.59], [-1.6, 2.39, 22.48], [-3.19, 3.35, 23.32], [1.6, 5.73, 24.0], [-0.01, 4.77, 24.86], [-1.62, 3.7, 25.71], [-3.6, 8.4, 46.59], [-0.63, 6.2, 46.59], [1.55, 5.58, 45.98], [-3.62, 5.15, 46.08], [-1.66, 4.66, 45.62], [-4.68, 6.9, 45.64], [0.22, 3.67, 45.56], [-1.61, 8.01, 45.47], [0.26, 1.01, 44.52], [-2.22, 2.82, 44.55], [-3.9, 7.54, 43.76], [-1.37, 5.65, 43.77], [-0.07, 3.21, 43.07], [-4.43, 3.88, 43.02], [-0.02, 6.92, 42.7], [-3.2, 9.27, 42.69], [1.22, 5.19, 42.48], [-3.2, 5.79, 42.29], [0.6, 1.48, 41.5], [-1.86, 3.32, 41.48], [-3.47, 8.07, 40.86], [-1.0, 6.24, 40.84], [1.61, 5.79, 40.01], [-3.61, 5.16, 39.95], [-1.62, 4.51, 39.66], [-4.82, 6.89, 39.66], [0.37, 3.87, 39.37], [-1.65, 7.99, 39.32], [0.23, 0.96, 38.46], [-2.24, 2.79, 38.49], [-3.84, 7.54, 37.83], [-1.38, 5.71, 37.85], [-0.05, 3.24, 36.99], [-4.44, 3.87, 36.94], [-0.02, 6.89, 36.65], [-3.22, 9.27, 36.65], [1.19, 5.16, 36.36], [-3.2, 5.79, 36.31], [0.6, 1.48, 35.47], [-1.86, 3.32, 35.45], [-3.47, 8.07, 34.83], [-1.0, 6.24, 34.81], [1.61, 5.79, 33.98], [-3.61, 5.16, 33.92], [-1.62, 4.51, 33.63], [-4.82, 6.89, 33.64], [0.37, 3.87, 33.34], [-1.65, 7.99, 33.29], [0.23, 0.96, 32.43], [-2.24, 2.79, 32.46], [-3.95, 7.56, 31.76], [-1.45, 5.76, 31.92], [0.03, 3.21, 30.79], [-4.47, 3.79, 30.92], [-0.05, 6.83, 30.71], [-3.21, 9.25, 30.65], [1.26, 5.24, 30.44], [-3.28, 5.79, 30.37], [0.83, 1.28, 29.44], [-2.45, 3.2, 29.0], [-3.46, 8.02, 28.78], [-1.31, 6.03, 29.14], [1.63, 5.63, 27.98], [-3.3, 5.57, 26.88], [-1.48, 4.55, 27.64], [-4.85, 7.04, 27.39], [0.24, 3.64, 28.36], [-1.41, 7.96, 27.69], [0.19, 1.0, 26.56], [-0.2, 5.97, 26.54]], "largest_force_eV_per_A": 0.037}, "notes_on_the_results": {"warnings": ["The joined cell has rearranged, moving an atom of O in LaInO₃ by 2.0 Å, and another search could end elsewhere."]}, "run_times": ["structure search with the learned potential PET-MAD and D3 (142 atoms): 379 s on 16 vCPUs (AMD EPYC).", "r²SCAN+rVV10 potentials and edges of a bulk crystal in our DFT code, 2 runs (6 to 20 atoms): 6 to 13 s each on 16 vCPUs (AMD EPYC, Intel Xeon).", "HSE06 band edges of a bulk crystal in our DFT code (6 atoms): 5 s on 16 vCPUs (AMD EPYC).", "HSE06 band edges of a bulk crystal in our DFT code (20 atoms): 16 s on 60 vCPUs (AMD EPYC).", "r²SCAN+rVV10 relaxation of a slab in our DFT code, 3 runs (70 to 142 atoms): 56 to 400 s each on 16 vCPUs (AMD EPYC).", "r²SCAN+rVV10 single point of a slab in our DFT code, 3 runs (70 to 142 atoms): 36 to 226 s each on 16 vCPUs (AMD EPYC)."]}